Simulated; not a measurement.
{"formula": "Rb2Hf6O13", "space_group": "C2/m", "property": "effective masses", "method": {"name": "r²SCAN without spin–orbit coupling or phonons, as the bare bands' conductivity masses, averaged over each edge's carriers at 300 K", "program": "The DFT code and BoltzTraP2 26.3.1", "known_error": "We have no test on bands as narrow as its holes', whose masses depend strongly on the functional, and whose real carriers often hop as small polarons, while in our tests the electrons' masses of 12 semiconductors were 8% off HSE06's."}, "notes": ["A carrier's mass is the harmonic mean over directions.", "The distance to the next band is the least at one k-point, among the states within 0.1 eV of the edge.", "Coordinates of k are in the reciprocal axes of the conventional cell.", "The remaining notes are on the crystal's structure and ground state.", "The gap in r²SCAN is typically 20 to 30% too narrow, by our tests."], "structure": {"cell": {"a": 16.953, "b": 3.996, "c": 9.759, "beta": 99.25}, "sites": [["Rb", "4i", 0.4562, 0, 0.252], ["Hf", "4i", 0.1129, 0, 0.0934], ["Hf", "4i", 0.1714, 0, 0.4349], ["Hf", "4i", 0.2322, 0, 0.7773], ["O", "2a", 0, 0, 0], ["O", "4i", 0.0784, 0, 0.2903], ["O", "4i", 0.1382, 0, 0.6188], ["O", "4i", 0.165, 0, 0.9182], ["O", "4i", 0.2363, 0, 0.2436], ["O", "4i", 0.2934, 0, 0.5724], ["O", "4i", 0.3548, 0, 0.8823]], "relaxed_in": "r²SCAN", "starting_structure": "a guess, made by putting other elements into another crystal's structure, and relaxing or resizing it with learned potentials"}, "values": {"electron_mass_mₑ": 0.64, "electron_masses_by_direction_mₑ": {"at 2° from [10−1]": 0.56, "along b": 0.68, "at 28° from [101]": 0.7}, "electron_density_of_states_mass_mₑ": 0.62, "effective_density_of_conduction_states_at_300_K_per_cm3": 1.2e+19, "conduction_bottom_at": "Γ", "distance_to_the_next_conduction_band_eV": 0.34, "hole_mass_mₑ": 11, "hole_masses_by_direction_mₑ": {"along b": 4.3, "at 4° from a": 36, "at 4° from the normal to the ab plane": 48}, "hole_density_of_states_mass_mₑ": 12, "effective_density_of_valence_states_at_300_K_per_cm3": 1e+21, "valence_top_at": "zone-boundary point k = (0.5, 0.5, 0)", "distance_to_the_next_valence_band_eV": 0.01}, "ground_state": {"method": "r²SCAN", "program": "dft", "energy_above_hull_meV_per_atom": 11, "magnetic_order": "none"}, "run_times": {"this_property": ["r²SCAN single point with band energies, 5 runs (21 atoms, 36 k-points): from 6 s (bands at 60 k-points) to 53 s (bands at 320 k-points) on 16 vCPUs, summing to 2.2 min.", "r²SCAN single point with band energies (21 atoms, 36 k-points, bands at 1 k-point): 17 s on 4 vCPUs (Intel Xeon).", "BoltzTraP2, band interpolation and Boltzmann transport (21 atoms, 8 bands, 480 irreducible k-points): 5 s on 4 vCPUs (AMD EPYC).", "Together these used 37 vCPU-minutes."]}}